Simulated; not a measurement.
{"formula": "Mn3Ni2", "space_group": "P4/mmm", "property": "Bader charges", "method": {"name": "r²SCAN, with Bader's analysis of the density", "program": "our DFT code", "known_error": "In our tests on over 100 crystals, our DFT code's and VASP's mean charges of an element differed by 0.01 e in the median, and by about 0.3 e at most, in perchlorates, where our DFT code's match a calculation with all the electrons."}, "notes": ["Sites are numbered by element in the order of the structure's list, and are given only where an element's atoms differ by 0.05 e or more.", "A Bader charge is not an oxidation state: in a salt it's usually smaller, and in an alloy it also counts how the atoms share the space.", "Our own script averages the atoms' charges, and gives any maximum of the density on a bond between two like atoms of a non-metal or metalloid to those atoms.", "Electrons between the atoms, as in an electride, count as an atom's unless the density has a maximum there.", "The remaining notes are on the crystal's structure and ground state.", "r²SCAN can give a metal moments that are too large, or that the real one lacks, and can choose the wrong order.", "r²SCAN's large moments on Mn made several metals' volumes over 5% too large in our tests."], "values": {"mean_charges_e": {"Mn": 0.41, "Ni": -0.61}, "charges_of_unlike_sites_e": {"Mn1": 0.59, "Mn2": 0.06, "Mn3": 0.59, "Mn4": 0.32}, "mean_basin_volumes_Å3": {"Mn": 12.3, "Ni": 13.8}}, "structure": {"cell": {"a": 2.894, "c": 15.382}, "sites": [["Mn", "1a", 0, 0, 0], ["Mn", "1d", 0.5, 0.5, 0.5], ["Mn", "2g", 0, 0, 0.1921], ["Mn", "2g", 0, 0, 0.3862], ["Ni", "2h", 0.5, 0.5, 0.0957], ["Ni", "2h", 0.5, 0.5, 0.2881]], "relaxed_in": "r²SCAN", "starting_structure": "a guess, made by putting other elements into another crystal's structure, and relaxing or resizing it with learned potentials"}, "ground_state": {"method": "r²SCAN", "program": "our DFT code", "energy_above_hull_meV_per_atom": 0, "magnetic_order": "ferrimagnetic"}, "run_times": {"this_property": ["Our DFT code, r²SCAN single point with Bader charges (10 atoms, 676 k-points, spin-polarised): 73 s on 4 vCPUs (AMD EPYC)."]}}